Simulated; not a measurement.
{"material": "F-43m GaN(100) on Ia-3 Sc₂O₃(100)", "family": "junctions of semiconductors and insulators", "design": {"substrate": "Sc2O3", "film": "GaN F-43m", "fit": 1}, "method": "One abrupt interface between two stoichiometric slabs in vacuum, at 0 K, with the film strained to the substrate. Indices are on the axes of each space group's standard setting. Each crystal was relaxed beforehand in r²SCAN+rVV10 in VASP. The learned potential PET-MAD ranked its faces and endings, and with D3 chose the arrangement, and but for magnetic metals and some other magnets set the film's thinning and inner displacements and each slab's far face, which DFT holds as they are. r²SCAN+rVV10 in our DFT code (PAW, 480 eV, dipole correction) relaxed up to 6 Å on each side of the interface, and the same atoms of each slab alone, for up to three pairs of endings. The values are those of the pair with the highest work of separation less the cost of its two cuts, which is the potential's less what the bare slabs gain in DFT. Band edges are those of the unstrained bulk crystals in HSE06, plus any spin–orbit shift from r²SCAN in VASP, lined up by the atoms' potentials in each slab's middle, and followed to the interface along any field there.", "check_against_measurements": {"summary": "The valence offsets were compared with published measurements on 103 pairs, whatever face was measured, and the conduction offsets on 40, many of them derived from measured gaps. They were 0.91 and 0.93 eV off (root mean square). Half of the valence offsets were within 0.38 eV, but 19 missed by over 1 eV, and the worst by 3.9 eV. Sorted afterwards, those with a face that is said to be made neutral by a partly filled plane, or with a warning of a field, did no better than predicting no change, and those with a gap of over 6 eV were about 1.2 eV off. The work and the dipole are unchecked. About a fifth of the library was added after this comparison: most of its magnets, ordered alloys and semimetals, every crystal of over 24 atoms, and those with Pr, Nd or a noble gas.", "properties": {"valence offset": {"bar": "missed, with a mean error in a change of 0.92 eV, against a bar of 0.35 and 1.76 for predicting no change", "least_change_taken_as_resolved": "0.95 eV"}, "conduction offset": {"bar": "missed, with a mean error in a change of 0.70 eV, against a bar of 0.35 and 1.42 for predicting no change", "least_change_taken_as_resolved": "0.95 eV"}}}, "known_limit": "Our DFT code often warns that a k-mesh, which is shifted off Γ, lacks the crystal's symmetry. For 107 bulk crystals with that warning, the HSE06 gaps were within 0.1 eV of VASP's. Its effect on the slabs is untested.", "warnings": ["Only those faces of Sc₂O₃ that have small cells were tried, so it may have one of lower energy.", "Nothing tests how far the two crystals would react in time, or whether this interface could be grown. Other faces, endings or oxygen contents can give very different values."], "caution": "Some of these results are doubtful; see the notes after them.", "substrate": {"formula": "Sc2O3", "space_group": "Ia-3", "lattice_lengths_A": [9.841, 9.841, 9.841], "face": "(100)", "cells_in_the_ending": 1, "outer_planes_before_relaxing": "O, Sc₂ at 1.2 Å, Sc₂ at 1.5 Å, O₇ at 2.3 Å (the cut goes through a plane of O₈, and leaves it partly filled, with O)", "on_the_relaxed_bare_face": "each element's outermost atom lies at a depth of 0.0 Å for O and 1.2 Å for Sc", "hse06_gap_eV": 5.69, "r2scan_rvv10_gap_without_spin_orbit_coupling_eV": 4.42, "spin_orbit_coupling_included": false, "bare_ionisation_energy_eV": 6.22, "bare_electron_affinity_eV": 0.53}, "film": {"formula": "GaN", "space_group": "F-43m", "lattice_lengths_A": [4.497, 4.497, 4.497], "face": "(100)", "cells_in_the_ending": 2, "outer_planes_before_relaxing": "Ga, N₂ at 1.1 Å, Ga₂ at 2.2 Å", "on_the_relaxed_bare_face": "each element's outermost atom lies at a depth of 0.0 Å for Ga and 0.6 Å for N", "note": "The lattice lengths are the unstrained crystal's, and the bare levels the strained film's.", "hse06_gap_eV": 3.0, "r2scan_rvv10_gap_without_spin_orbit_coupling_eV": 2.14, "spin_orbit_coupling_included": true, "bare_ionisation_energy_eV": 5.27, "bare_electron_affinity_eV": 2.26}, "fit": "10 cells of GaN(100) on 1 of Sc₂O₃(100), with [012] along [001], in 96.9 Å² and 340 atoms; the film is strained by −2.1% and −2.1% in the plane and +2.2% along its normal", "values": {"valence_offset_eV": 1.88, "conduction_offset_eV": -0.81, "work_of_separation_J_per_m2": 3.41, "shortest_distance_across_A": 1.79, "interface_dipole_eV": 0.92, "alignment": "straddling (type I), with the lower conduction edge in GaN and the higher valence edge in GaN"}, "standard_errors": {}, "definitions": {"valence_offset_eV": "The film's valence edge less the substrate's.", "conduction_offset_eV": "The film's conduction edge less the substrate's.", "work_of_separation_J_per_m2": "The energy to part the interface into two relaxed slabs, with the film still strained.", "shortest_distance_across_A": "The shortest distance between an atom of the substrate and one of the film.", "interface_dipole_eV": "How far joining raises the film's levels against the substrate's, from where a common vacuum level puts them."}, "search": ["the learned potential PET-MAD, with D3's dispersion, relaxed 128 placings of 4 pairs of endings, and has a work of separation of 3.52 J/m² for this one", "Sc₂O₃ ends, before relaxing and in one cell of its face, in O, Sc₂ at 1.2 Å, Sc₂ at 1.5 Å, O₇ at 2.3 Å (the cut goes through a plane of O₈, and leaves it partly filled, with O)", "GaN(100) is made neutral by a partly filled outer plane, and ends, before relaxing and in 2 cells of its face, in Ga, N₂ at 1.1 Å, Ga₂ at 2.2 Å"], "other_endings": ["in the same DFT with Sc₂O₃ ending in O₂, Sc₂ at 1.2 Å, Sc₂ at 1.5 Å, O₆ at 2.3 Å (the cut goes through a plane of O₈, and leaves it partly filled, with O₂), which ranks 0.66 J/m² behind: valence offset +2.15 eV, conduction offset −0.53 eV, dipole −0.48 eV and work of separation 2.64 J/m², with a bare ionisation energy of 7.90 eV for Sc₂O₃ and Ga–O nearest across (its joined cell's furthest atom, of Ga, moved 3.25 Å; less sure, for a rearranged joined cell)", "in the same DFT with Sc₂O₃ ending in O₂, Sc₂ at 1.2 Å, Sc₂ at 1.5 Å, O₆ at 2.3 Å (the cut goes through a plane of O₈, and leaves it partly filled, with O₂) and GaN ending in N, Ga₂ at 1.1 Å, N₂ at 2.2 Å, which ranks 1.07 J/m² behind: valence offset +0.67 eV, conduction offset −2.01 eV, dipole +1.87 eV and work of separation 2.51 J/m², with a bare ionisation energy of 7.90 eV for Sc₂O₃, a bare ionisation energy of 9.10 eV for GaN and Ga–O nearest across (its joined cell's furthest atom, of O, moved 2.56 Å; less sure, for states deep in a bare slab's gap, a rearranged joined cell and the start of a reaction or of mixing)"], "bonding": "shortest distance across 1.79 Å (Ga–O, the film's atom first); contacts within 1.17 times their covalent radii and 0.7 Å of both atoms' shortest: Ga–O 8.3 per nm² at 1.79–2.02 Å, N–Sc 9.3 per nm² at 1.98–2.55 Å, Ga–Sc 1.0 per nm² at 2.88 Å", "structure": {"cell_A": [[9.841, 0.0, 0.0], [0.0, 9.841, 0.0], [0.0, 0.0, 56.0]], "symbols": "O Sc Sc Sc Sc O O O O O O O O O O O Sc Sc Sc Sc Sc Sc Sc Sc O O O O O O O O O O O O Sc Sc Sc Sc Sc Sc Sc Sc O O O O O O O O O O O O Sc Sc Sc Sc Sc Sc Sc Sc O O O O O O O O O O O O Sc Sc Sc Sc Sc Sc Sc Sc O O O O O O O O O O O O Sc Sc Sc Sc Sc Sc Sc Sc O O O O O O O O O O O O Sc Sc Sc Sc Sc Sc Sc Sc O O O O O O O O O O O O Sc Sc Sc Sc Sc Sc Sc Sc O O O O O O O O O O O Sc Sc Sc Sc O Ga N N Ga Ga N N Ga Ga N N Ga Ga N N Ga Ga N N Ga Ga N N Ga Ga N N Ga Ga N N Ga Ga N N Ga Ga N N Ga Ga N N Ga Ga N N Ga Ga N N Ga Ga N N Ga Ga N N Ga Ga N N Ga Ga N N Ga Ga N N Ga Ga N N Ga Ga N N Ga Ga N N Ga Ga N N Ga Ga N N Ga Ga N N Ga Ga N N Ga Ga N N Ga Ga N N Ga Ga N N Ga Ga N N Ga Ga N N Ga Ga N N Ga Ga N N Ga Ga N N Ga Ga N N Ga Ga N N Ga Ga N N Ga Ga N N Ga Ga N N Ga Ga N N Ga Ga N N Ga Ga N N Ga Ga N N Ga Ga N N Ga Ga N N Ga Ga N N Ga", "substrate_atoms": 160, "positions_from_the_learned_potential_A": [[8.39, 6.14, 7.5], [4.57, 7.18, 8.69], [9.37, 7.32, 8.66], [2.41, 0.12, 9.02], [7.64, 4.93, 8.88], [1.34, 8.16, 9.21], [8.88, 3.5, 9.57], [6.15, 6.56, 9.48], [3.66, 1.53, 9.5], [3.5, 5.94, 9.6], [8.45, 8.69, 9.66], [6.58, 0.97, 9.7], [6.22, 3.91, 9.96], [1.18, 1.06, 10.12], [8.75, 6.11, 10.16], [3.91, 8.7, 9.71], [7.35, 7.49, 10.96], [7.42, 2.4, 10.67], [2.57, 2.32, 11.0], [2.43, 7.29, 10.89], [5.1, 0.45, 10.71], [9.69, 4.53, 11.06], [9.76, 9.53, 10.95], [5.03, 5.15, 10.9], [8.8, 1.18, 11.88], [3.89, 3.72, 11.84], [5.93, 8.7, 11.84], [1.1, 6.07, 11.81], [3.43, 1.04, 12.21], [1.53, 8.73, 12.12], [6.45, 6.02, 12.19], [8.31, 3.84, 12.26], [3.75, 6.43, 12.26], [6.11, 1.56, 12.27], [8.65, 8.36, 12.36], [1.2, 3.4, 12.17], [2.49, 4.91, 12.99], [7.33, 0.06, 13.01], [9.48, 2.44, 13.36], [0.35, 7.39, 13.36], [5.26, 7.39, 13.34], [4.62, 2.43, 13.36], [7.37, 4.92, 13.72], [2.47, 9.83, 13.69], [6.09, 3.4, 14.41], [3.75, 8.32, 14.41], [1.17, 1.52, 14.41], [8.67, 6.44, 14.41], [6.44, 8.78, 14.51], [8.32, 1.07, 14.51], [3.4, 3.85, 14.51], [1.52, 5.99, 14.51], [1.07, 8.67, 14.86], [5.99, 6.09, 14.86], [3.85, 1.17, 14.86], [8.78, 3.75, 14.86], [2.46, 2.46, 15.8], [2.46, 7.38, 15.8], [7.38, 7.38, 15.8], [7.38, 2.46, 15.8], [0.0, 5.27, 15.8], [4.92, 9.49, 15.8], [4.92, 4.57, 15.8], [0.0, 0.35, 15.8], [3.85, 6.09, 16.74], [8.78, 8.67, 16.74], [1.07, 3.75, 16.74], [5.99, 1.17, 16.74], [8.32, 5.99, 17.09], [6.44, 3.85, 17.09], [1.52, 1.07, 17.09], [3.4, 8.78, 17.09], [8.67, 1.52, 17.2], [1.17, 6.44, 17.2], [3.75, 3.4, 17.2], [6.09, 8.32, 17.2], [7.38, 0.0, 17.91], [2.46, 4.92, 17.91], [4.57, 7.38, 18.26], [5.27, 2.46, 18.26], [0.35, 2.46, 18.26], [9.49, 7.38, 18.26], [2.46, 0.0, 18.62], [7.38, 4.92, 18.62], [1.17, 8.32, 19.33], [8.67, 3.4, 19.33], [6.09, 6.44, 19.33], [3.75, 1.52, 19.33], [1.52, 3.85, 19.43], [3.4, 5.99, 19.43], [8.32, 8.78, 19.43], [6.44, 1.07, 19.43], [5.99, 3.75, 19.79], [1.07, 1.17, 19.79], [8.78, 6.09, 19.79], [3.85, 8.67, 19.79], [7.38, 7.38, 20.72], [7.38, 2.46, 20.72], [2.46, 2.46, 20.72], [2.46, 7.38, 20.72], [4.92, 0.35, 20.72], [0.0, 4.57, 20.72], [0.0, 9.49, 20.72], [4.92, 5.27, 20.72], [8.78, 1.17, 21.66], [3.85, 3.75, 21.66], [5.99, 8.67, 21.66], [1.07, 6.09, 21.66], [3.4, 1.07, 22.01], [1.52, 8.78, 22.01], [6.44, 5.99, 22.01], [8.32, 3.85, 22.01], [3.75, 6.44, 22.12], [6.09, 1.52, 22.12], [8.67, 8.32, 22.12], [1.17, 3.4, 22.12], [2.48, 4.9, 22.83], [7.38, 0.03, 22.8], [9.5, 2.47, 23.18], [0.3, 7.36, 23.13], [5.25, 7.34, 23.17], [4.61, 2.47, 23.18], [7.38, 4.92, 23.58], [2.46, 0.03, 23.49], [6.12, 3.39, 24.28], [3.69, 8.27, 24.32], [1.22, 1.52, 24.24], [8.67, 6.46, 24.42], [6.4, 8.81, 24.34], [8.32, 1.07, 24.33], [3.5, 3.87, 24.34], [1.54, 6.04, 24.29], [0.94, 8.72, 24.62], [5.94, 6.1, 24.67], [3.94, 1.09, 24.66], [8.79, 3.74, 24.65], [2.59, 2.44, 25.62], [2.18, 7.5, 25.52], [7.45, 7.67, 25.6], [7.36, 2.43, 25.7], [0.14, 5.13, 25.61], [4.89, 9.37, 25.64], [4.98, 4.6, 25.66], [9.81, 0.45, 25.63], [3.8, 5.66, 27.13], [8.63, 8.93, 26.67], [1.44, 3.85, 26.28], [6.09, 0.88, 26.62], [6.6, 4.04, 26.83], [1.52, 1.25, 26.99], [2.98, 8.73, 27.11], [8.83, 1.78, 26.93], [0.95, 6.72, 26.93], [4.11, 2.96, 27.03], [5.86, 7.88, 26.85], [8.34, 0.33, 28.32], [2.89, 7.03, 28.23], [5.07, 1.55, 28.16], [0.48, 2.97, 27.88], [9.12, 4.68, 27.44], [7.86, 7.09, 48.5], [1.43, 6.69, 47.91], [8.39, 5.52, 47.91], [8.85, 9.06, 46.75], [9.83, 6.1, 46.75], [0.48, 4.63, 45.59], [9.34, 7.58, 45.6], [1.96, 5.12, 44.45], [8.85, 4.13, 44.45], [1.47, 6.59, 43.31], [8.35, 5.61, 43.31], [0.97, 3.15, 42.16], [9.83, 6.1, 42.16], [0.48, 4.63, 41.01], [9.34, 7.58, 41.01], [7.86, 7.09, 39.86], [0.97, 8.07, 39.86], [1.47, 6.59, 38.71], [8.35, 5.61, 38.71], [8.85, 9.05, 37.56], [9.83, 6.1, 37.56], [0.48, 4.63, 36.41], [9.34, 7.58, 36.41], [1.96, 5.12, 35.26], [8.85, 4.13, 35.26], [1.47, 6.6, 34.11], [8.36, 5.61, 34.12], [8.85, 9.06, 33.0], [9.83, 6.11, 32.96], [0.47, 4.62, 31.86], [9.32, 7.61, 31.83], [7.83, 7.15, 30.72], [0.91, 8.14, 30.64], [1.42, 6.58, 29.63], [8.29, 5.69, 29.59], [0.01, 6.08, 28.48], [3.93, 9.06, 48.5], [7.34, 8.66, 47.91], [4.45, 7.48, 47.91], [4.91, 1.18, 46.75], [5.89, 8.07, 46.75], [6.38, 6.6, 45.59], [5.41, 9.55, 45.6], [7.86, 7.09, 44.45], [4.91, 6.1, 44.45], [7.37, 8.56, 43.31], [4.42, 7.58, 43.31], [6.88, 5.12, 42.16], [5.89, 8.07, 42.16], [6.39, 6.59, 41.01], [5.4, 9.55, 41.01], [3.93, 9.05, 39.86], [6.88, 0.2, 39.86], [7.37, 8.56, 38.71], [4.42, 7.58, 38.71], [4.91, 1.18, 37.56], [5.89, 8.07, 37.56], [6.39, 6.59, 36.41], [5.4, 9.55, 36.41], [7.86, 7.09, 35.26], [4.91, 6.1, 35.26], [7.36, 8.56, 34.13], [4.39, 7.57, 34.12], [4.89, 1.2, 32.98], [5.87, 8.07, 32.99], [6.37, 6.59, 31.85], [5.37, 9.55, 31.86], [3.92, 9.1, 30.68], [6.85, 0.23, 30.78], [7.36, 8.64, 29.55], [4.39, 7.54, 29.6], [5.89, 8.04, 28.63], [5.89, 3.15, 48.5], [9.31, 2.76, 47.91], [6.42, 1.58, 47.91], [6.88, 5.12, 46.75], [7.86, 2.17, 46.75], [8.35, 0.69, 45.59], [7.37, 3.64, 45.6], [9.83, 1.18, 44.45], [6.88, 0.2, 44.45], [9.34, 2.66, 43.31], [6.39, 1.67, 43.31], [8.85, 9.05, 42.16], [7.86, 2.17, 42.16], [8.35, 0.69, 41.01], [7.37, 3.64, 41.01], [5.89, 3.15, 39.86], [8.85, 4.13, 39.86], [9.34, 2.66, 38.71], [6.39, 1.67, 38.71], [6.88, 5.12, 37.56], [7.86, 2.17, 37.56], [8.35, 0.69, 36.41], [7.37, 3.64, 36.41], [9.83, 1.18, 35.26], [6.88, 0.2, 35.26], [9.35, 2.66, 34.13], [6.38, 1.67, 34.12], [6.88, 5.12, 32.98], [7.87, 2.17, 32.98], [8.38, 0.68, 31.87], [7.36, 3.65, 31.86], [5.96, 3.07, 30.67], [8.86, 4.07, 30.71], [9.33, 2.63, 29.61], [6.51, 1.61, 29.54], [7.16, 4.7, 28.42], [1.96, 5.12, 48.5], [5.37, 4.72, 47.91], [2.48, 3.55, 47.91], [2.94, 7.09, 46.75], [3.93, 4.13, 46.75], [4.42, 2.66, 45.59], [3.44, 5.61, 45.6], [5.89, 3.15, 44.45], [2.94, 2.17, 44.45], [5.4, 4.63, 43.31], [2.45, 3.64, 43.31], [4.91, 1.18, 42.16], [3.93, 4.13, 42.16], [4.42, 2.66, 41.01], [3.43, 5.61, 41.01], [1.96, 5.12, 39.86], [4.91, 6.1, 39.86], [5.4, 4.63, 38.71], [2.45, 3.64, 38.71], [2.94, 7.09, 37.56], [3.93, 4.13, 37.56], [4.42, 2.66, 36.41], [3.43, 5.61, 36.41], [5.89, 3.15, 35.26], [2.94, 2.17, 35.26], [5.4, 4.62, 34.12], [2.46, 3.64, 34.12], [2.93, 7.08, 32.94], [3.93, 4.12, 32.96], [4.42, 2.65, 31.78], [3.43, 5.58, 31.81], [1.93, 5.06, 30.69], [4.94, 6.02, 30.69], [5.46, 4.56, 29.46], [2.36, 3.66, 29.42], [3.83, 4.22, 28.39], [9.83, 1.18, 48.5], [3.4, 0.79, 47.91], [0.51, 9.45, 47.91], [0.98, 3.15, 46.75], [1.96, 0.2, 46.75], [2.45, 8.56, 45.59], [1.47, 1.67, 45.6], [3.93, 9.06, 44.45], [0.97, 8.07, 44.45], [3.43, 0.69, 43.31], [0.48, 9.55, 43.31], [2.94, 7.09, 42.16], [1.96, 0.2, 42.16], [2.45, 8.56, 41.01], [1.47, 1.67, 41.01], [9.83, 1.18, 39.86], [2.94, 2.17, 39.86], [3.43, 0.69, 38.71], [0.48, 9.55, 38.71], [0.97, 3.15, 37.56], [1.96, 0.2, 37.56], [2.45, 8.56, 36.41], [1.47, 1.67, 36.41], [3.93, 9.05, 35.26], [0.97, 8.07, 35.26], [3.43, 0.69, 34.13], [0.49, 9.55, 34.13], [0.99, 3.14, 32.98], [1.97, 0.2, 32.97], [2.42, 8.58, 31.79], [1.51, 1.68, 31.83], [0.03, 1.21, 30.7], [2.93, 2.19, 30.58], [3.51, 0.7, 29.43], [0.45, 9.59, 29.4], [2.04, 0.13, 28.36]], "relaxed_positions_A": [[8.39, 6.14, 7.5], [4.57, 7.18, 8.69], [9.37, 7.32, 8.66], [2.41, 0.12, 9.02], [7.64, 4.93, 8.88], [1.34, 8.16, 9.21], [8.88, 3.5, 9.57], [6.15, 6.56, 9.48], [3.66, 1.53, 9.5], [3.5, 5.94, 9.6], [8.45, 8.69, 9.66], [6.58, 0.97, 9.7], [6.22, 3.91, 9.96], [1.18, 1.06, 10.12], [8.75, 6.11, 10.16], [3.91, 8.7, 9.71], [7.35, 7.49, 10.96], [7.42, 2.4, 10.67], [2.57, 2.32, 11.0], [2.43, 7.29, 10.89], [5.1, 0.45, 10.71], [9.69, 4.53, 11.06], [9.76, 9.53, 10.95], [5.03, 5.15, 10.9], [8.8, 1.18, 11.88], [3.89, 3.72, 11.84], [5.93, 8.7, 11.84], [1.1, 6.07, 11.81], [3.43, 1.04, 12.21], [1.53, 8.73, 12.12], [6.45, 6.02, 12.19], [8.31, 3.84, 12.26], [3.75, 6.43, 12.26], [6.11, 1.56, 12.27], [8.65, 8.36, 12.36], [1.2, 3.4, 12.17], [2.49, 4.91, 12.99], [7.33, 0.06, 13.01], [9.48, 2.44, 13.36], [0.35, 7.39, 13.36], [5.26, 7.39, 13.34], [4.62, 2.43, 13.36], [7.37, 4.92, 13.72], [2.47, 9.83, 13.69], [6.09, 3.4, 14.41], [3.75, 8.32, 14.41], [1.17, 1.52, 14.41], [8.67, 6.44, 14.41], [6.44, 8.78, 14.51], [8.32, 1.07, 14.51], [3.4, 3.85, 14.51], [1.52, 5.99, 14.51], [1.07, 8.67, 14.86], [5.99, 6.09, 14.86], [3.85, 1.17, 14.86], [8.78, 3.75, 14.86], [2.46, 2.46, 15.8], [2.46, 7.38, 15.8], [7.38, 7.38, 15.8], [7.38, 2.46, 15.8], [0.0, 5.27, 15.8], [4.92, 9.49, 15.8], [4.92, 4.57, 15.8], [0.0, 0.35, 15.8], [3.85, 6.09, 16.74], [8.78, 8.67, 16.74], [1.07, 3.75, 16.74], [5.99, 1.17, 16.74], [8.32, 5.99, 17.09], [6.44, 3.85, 17.09], [1.52, 1.07, 17.09], [3.4, 8.78, 17.09], [8.67, 1.52, 17.2], [1.17, 6.44, 17.2], [3.75, 3.4, 17.2], [6.09, 8.32, 17.2], [7.38, 0.0, 17.91], [2.46, 4.92, 17.91], [4.57, 7.38, 18.26], [5.27, 2.46, 18.26], [0.35, 2.46, 18.26], [9.49, 7.38, 18.26], [2.46, 0.0, 18.62], [7.38, 4.92, 18.62], [1.17, 8.32, 19.33], [8.67, 3.4, 19.33], [6.09, 6.44, 19.33], [3.75, 1.52, 19.33], [1.52, 3.85, 19.43], [3.4, 5.99, 19.43], [8.32, 8.78, 19.43], [6.44, 1.07, 19.43], [5.99, 3.75, 19.79], [1.07, 1.17, 19.79], [8.78, 6.09, 19.79], [3.85, 8.67, 19.79], [7.38, 7.38, 20.72], [7.38, 2.46, 20.72], [2.46, 2.46, 20.72], [2.46, 7.38, 20.72], [4.92, 0.35, 20.72], [0.0, 4.57, 20.72], [0.0, 9.49, 20.72], [4.92, 5.27, 20.72], [8.78, 1.17, 21.66], [3.85, 3.75, 21.66], [5.99, 8.67, 21.66], [1.07, 6.09, 21.66], [3.4, 1.07, 22.01], [1.52, 8.78, 22.01], [6.44, 5.99, 22.01], [8.32, 3.85, 22.01], [3.75, 6.44, 22.12], [6.09, 1.52, 22.12], [8.67, 8.32, 22.12], [1.17, 3.4, 22.12], [2.49, 4.9, 22.83], [7.38, 0.03, 22.81], [9.5, 2.47, 23.19], [0.31, 7.36, 23.15], [5.26, 7.35, 23.18], [4.61, 2.46, 23.2], [7.39, 4.92, 23.6], [2.47, 0.02, 23.51], [6.12, 3.38, 24.29], [3.7, 8.27, 24.32], [1.22, 1.51, 24.24], [8.66, 6.46, 24.41], [6.41, 8.8, 24.35], [8.32, 1.07, 24.34], [3.5, 3.87, 24.34], [1.55, 6.03, 24.29], [0.96, 8.72, 24.63], [5.95, 6.1, 24.68], [3.94, 1.09, 24.66], [8.79, 3.74, 24.66], [2.6, 2.44, 25.62], [2.2, 7.48, 25.53], [7.45, 7.65, 25.62], [7.37, 2.43, 25.71], [0.14, 5.14, 25.63], [4.9, 9.37, 25.66], [4.97, 4.6, 25.67], [9.81, 0.44, 25.64], [3.78, 5.68, 27.12], [8.61, 8.94, 26.66], [1.44, 3.85, 26.27], [6.08, 0.89, 26.63], [6.6, 4.04, 26.83], [1.53, 1.25, 26.99], [3.01, 8.73, 27.11], [8.84, 1.77, 26.93], [0.94, 6.74, 26.93], [4.1, 2.98, 27.02], [5.86, 7.86, 26.87], [8.34, 0.33, 28.34], [2.89, 7.05, 28.24], [5.07, 1.58, 28.17], [0.47, 2.98, 27.89], [9.14, 4.68, 27.45], [7.85, 7.1, 48.52], [1.43, 6.7, 47.92], [8.38, 5.52, 47.93], [8.84, 9.06, 46.76], [9.82, 6.11, 46.77], [0.47, 4.63, 45.61], [9.33, 7.59, 45.61], [1.95, 5.13, 44.47], [8.84, 4.14, 44.47], [1.46, 6.6, 43.33], [8.35, 5.62, 43.33], [0.96, 3.16, 42.18], [9.82, 6.11, 42.18], [0.47, 4.63, 41.03], [9.33, 7.58, 41.03], [7.85, 7.09, 39.88], [0.96, 8.08, 39.88], [1.46, 6.6, 38.73], [8.35, 5.62, 38.73], [8.84, 9.06, 37.58], [9.82, 6.11, 37.58], [0.47, 4.63, 36.43], [9.33, 7.58, 36.43], [1.95, 5.12, 35.28], [8.84, 4.14, 35.28], [1.46, 6.6, 34.12], [8.35, 5.62, 34.14], [8.84, 9.07, 33.02], [9.82, 6.12, 32.98], [0.46, 4.63, 31.87], [9.32, 7.61, 31.85], [7.82, 7.16, 30.74], [0.9, 8.15, 30.65], [1.41, 6.59, 29.64], [8.28, 5.71, 29.59], [-0.0, 6.11, 28.49], [3.92, 9.06, 48.52], [7.33, 8.67, 47.92], [4.44, 7.49, 47.93], [4.9, 1.19, 46.76], [5.89, 8.08, 46.77], [6.37, 6.6, 45.61], [5.4, 9.55, 45.61], [7.85, 7.09, 44.47], [4.9, 6.11, 44.47], [7.36, 8.57, 43.33], [4.41, 7.58, 43.33], [6.87, 5.12, 42.18], [5.88, 8.08, 42.18], [6.38, 6.6, 41.03], [5.39, 9.55, 41.03], [3.92, 9.06, 39.88], [6.87, 0.2, 39.88], [7.36, 8.57, 38.73], [4.41, 7.58, 38.73], [4.9, 1.19, 37.58], [5.88, 8.08, 37.58], [6.38, 6.6, 36.43], [5.39, 9.55, 36.43], [7.85, 7.09, 35.28], [4.9, 6.11, 35.28], [7.35, 8.56, 34.14], [4.38, 7.58, 34.13], [4.88, 1.21, 32.99], [5.86, 8.07, 33.01], [6.36, 6.6, 31.86], [5.36, 9.55, 31.88], [3.91, 9.1, 30.7], [6.84, 0.24, 30.8], [7.36, 8.65, 29.56], [4.39, 7.54, 29.62], [5.89, 8.03, 28.65], [5.88, 3.16, 48.52], [9.3, 2.76, 47.92], [6.41, 1.59, 47.93], [6.87, 5.13, 46.76], [7.85, 2.17, 46.77], [8.34, 0.7, 45.61], [7.36, 3.65, 45.61], [9.82, 1.19, 44.47], [6.87, 0.2, 44.47], [9.33, 2.66, 43.33], [6.38, 1.68, 43.33], [8.84, 9.06, 42.18], [7.85, 2.17, 42.18], [8.35, 0.7, 41.03], [7.36, 3.65, 41.03], [5.88, 3.16, 39.88], [8.84, 4.14, 39.88], [9.33, 2.66, 38.73], [6.38, 1.68, 38.73], [6.87, 5.12, 37.58], [7.85, 2.17, 37.58], [8.35, 0.7, 36.43], [7.36, 3.65, 36.43], [9.82, 1.19, 35.28], [6.87, 0.2, 35.28], [9.34, 2.66, 34.14], [6.38, 1.68, 34.13], [6.87, 5.12, 33.0], [7.87, 2.18, 33.0], [8.38, 0.69, 31.88], [7.36, 3.66, 31.86], [5.95, 3.07, 30.68], [8.86, 4.08, 30.71], [9.3, 2.63, 29.61], [6.51, 1.62, 29.54], [7.15, 4.69, 28.43], [1.95, 5.13, 48.52], [5.36, 4.73, 47.92], [2.47, 3.55, 47.93], [2.93, 7.1, 46.76], [3.92, 4.14, 46.77], [4.41, 2.67, 45.61], [3.43, 5.62, 45.61], [5.89, 3.16, 44.47], [2.93, 2.17, 44.47], [5.39, 4.63, 43.33], [2.44, 3.65, 43.33], [4.9, 1.19, 42.18], [3.92, 4.14, 42.18], [4.41, 2.66, 41.03], [3.42, 5.62, 41.03], [1.95, 5.12, 39.88], [4.9, 6.11, 39.88], [5.39, 4.63, 38.73], [2.44, 3.65, 38.73], [2.93, 7.09, 37.58], [3.92, 4.14, 37.58], [4.41, 2.66, 36.43], [3.42, 5.62, 36.43], [5.88, 3.16, 35.28], [2.93, 2.17, 35.28], [5.39, 4.63, 34.13], [2.45, 3.65, 34.13], [2.92, 7.09, 32.95], [3.92, 4.12, 32.98], [4.41, 2.66, 31.79], [3.42, 5.58, 31.82], [1.92, 5.07, 30.7], [4.93, 6.02, 30.71], [5.44, 4.55, 29.46], [2.34, 3.67, 29.42], [3.81, 4.24, 28.38], [9.82, 1.19, 48.52], [3.39, 0.79, 47.92], [0.5, 9.46, 47.93], [0.97, 3.16, 46.76], [1.95, 0.2, 46.77], [2.44, 8.57, 45.61], [1.46, 1.68, 45.61], [3.92, 9.06, 44.47], [0.96, 8.08, 44.47], [3.42, 0.7, 43.33], [0.47, 9.55, 43.33], [2.93, 7.09, 42.18], [1.95, 0.2, 42.18], [2.44, 8.57, 41.03], [1.46, 1.68, 41.03], [9.82, 1.19, 39.88], [2.93, 2.17, 39.88], [3.42, 0.7, 38.73], [0.47, 9.55, 38.73], [0.96, 3.16, 37.58], [1.95, 0.2, 37.58], [2.44, 8.57, 36.43], [1.46, 1.68, 36.43], [3.92, 9.06, 35.28], [0.96, 8.08, 35.28], [3.42, 0.7, 34.14], [0.48, 9.56, 34.14], [0.98, 3.15, 32.99], [1.96, 0.21, 32.98], [2.42, 8.58, 31.81], [1.51, 1.69, 31.83], [0.02, 1.23, 30.71], [2.93, 2.2, 30.59], [3.52, 0.7, 29.44], [0.45, 9.6, 29.4], [2.05, 0.14, 28.36]], "largest_force_eV_per_A": 0.028}, "notes_on_the_results": {"warnings": ["Sc₂O₃'s bare levels, and so the dipole, are those of its partly filled plane, and may be far from a real surface's. So may the line-up, where the crystals hardly bond.", "GaN's bare levels, and so the dipole, are those of its partly filled plane, and may be far from a real surface's. So may the line-up, where the crystals hardly bond.", "The joined cell has rearranged, moving an atom of O in Sc₂O₃ by 3.0 Å and an atom of Ga in GaN by 2.6 Å, and another search could end elsewhere.", "The crystals have begun to react or mix, and the values include that. These atoms have lost at least half of their shortest bonds to their own crystal, and are bonded to the other: 1 Sc of Sc₂O₃ (from O to N)."]}, "run_times": ["structure search with the learned potential PET-MAD and D3 (340 atoms): 2,543 s on 16 vCPUs (AMD EPYC).", "r²SCAN+rVV10 potentials and edges of a bulk crystal in our DFT code, 2 runs (2 to 40 atoms): 6 to 10 s each on 16 vCPUs (AMD EPYC, Intel Xeon).", "HSE06 band edges of a bulk crystal in our DFT code (40 atoms): 41 s on 60 vCPUs (AMD EPYC).", "HSE06 band edges of a bulk crystal in our DFT code (2 atoms): 4 s on 16 vCPUs (AMD EPYC).", "r²SCAN+rVV10 relaxation of a slab in our DFT code, 8 runs (160 to 340 atoms): 117 to 3,958 s each on 16 vCPUs (AMD EPYC).", "r²SCAN+rVV10 single point of a slab in our DFT code, 7 runs (160 to 340 atoms): 99 to 645 s each on 16 vCPUs (AMD EPYC, Intel Xeon)."]}